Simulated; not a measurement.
{"series": "Wet etching by water, helped by H₃PO₄, with 3 further water molecules: Ge(GeH₃)–GeH₃, with H or OH on the centre", "what_changes": "the number of OH groups on the centre", "about": "These values are gathered from the members' own records, and the series may have further members that aren't given here. A pair of members is compared in the methods that have both. The methods disagree on it if two put it in opposite orders, each by more than any stated margin, and it's otherwise too close to tell if one is within that margin. Signs are counted likewise. A percentage is null where the mean size is within the margin. Agreement between methods doesn't show that they're right.", "quantities": [{"quantity": "the free-energy barrier at 25 °C, in kJ/mol, as the largest rise from the separate reactants, their complex or an intermediate", "methods_and_checks": ["Each cluster is a free molecule, whose name gives the bond that breaks after a dash, or as atoms 1 and 2 of its SMILES, and one step's rate isn't a film's etch rate. The functionals' values are def2-TZVPD single points by PySCF 2.15.1, in SMD water unless another continuum is named, on B3LYP-D4's structures, which a learned potential proposed, and with B3LYP-D4's vibrations. Any CCSD(T) is Psi4 1.11's DLPNO, with MP2's correction to the basis limit and ωB97M-V's solvation. The separate reactants are the cluster alone, and the etchant with its waters, each at 1 mol/L but for water, which is pure. Every method's barrier is along the path whose top is the lowest found by ωB97M-V, though it may start from a minimum beside that path, and every method's highest free energy is on that same path, which needn't be the lowest by the other methods. These calculations missed their check against measurements. ωB97M-V's barriers are 13 kJ/mol (17%) off on average for molecules in water, and order 49 of 53 clearly different pairs rightly, but its differences are about as far off as the measured ones are large. Against films' etch rates it's 27 kJ/mol (30%) off for Si, Ge and their compounds, and 44 (54%) too low for metals' oxides. It orders only 24 of 35 clear pairs of films rightly, and wrongly makes nitride faster than silica in dilute HF, and Ge slower than Si in H₂O₂.", "Water's own path also runs in such a bath, so a barrier above water's doesn't mean that this etchant slows the step."], "members": [{"member": "GeH₂(GeH₃)–GeH₃", "note": "Direct.", "ωB97M-V": 178.0, "PBE0-D3(BJ)": 179.2, "r²SCAN-D4": 177.0, "LC-ωPBE-D3(BJ)": 190.3, "ωB97M-V in C-PCM": 190.7}, {"member": "GeH(GeH₃)(OH)–GeH₃", "note": "Direct. Its record lists a doubt.", "ωB97M-V": 149.3, "PBE0-D3(BJ)": 145.8, "r²SCAN-D4": 142.5, "LC-ωPBE-D3(BJ)": 160.7, "ωB97M-V in C-PCM": 165.6}, {"member": "Ge(GeH₃)(OH)₂–GeH₃", "note": "Direct.", "ωB97M-V": 142.9, "PBE0-D3(BJ)": 131.7, "r²SCAN-D4": 124.6, "LC-ωPBE-D3(BJ)": 151.1, "ωB97M-V in C-PCM": 152.0}], "agreement": {"margin": 4.0, "all methods": {"on_each_member's_sign": {"agree": 3, "disagree": 0}, "on_each_pair's_order": {"agree": 3, "disagree": 0}}, "PBE0-D3(BJ) against ωB97M-V": {"on_each_member's_sign": {"agree": 3, "disagree": 0}, "on_each_pair's_order": {"agree": 3, "disagree": 0}, "mean_difference": -4.5, "mean_absolute_difference_as_percent_of_the_mean_size": 3.4, "mean_absolute_difference_in_changes_between_members_as_percent_of_their_mean_size": 35.3}, "r²SCAN-D4 against ωB97M-V": {"on_each_member's_sign": {"agree": 3, "disagree": 0}, "on_each_pair's_order": {"agree": 3, "disagree": 0}, "mean_difference": -8.7, "mean_absolute_difference_as_percent_of_the_mean_size": 5.6, "mean_absolute_difference_in_changes_between_members_as_percent_of_their_mean_size": 49.3}, "LC-ωPBE-D3(BJ) against ωB97M-V": {"on_each_member's_sign": {"agree": 3, "disagree": 0}, "on_each_pair's_order": {"agree": 3, "disagree": 0}, "mean_difference": 10.6, "mean_absolute_difference_as_percent_of_the_mean_size": 6.8, "mean_absolute_difference_in_changes_between_members_as_percent_of_their_mean_size": 11.7}, "ωB97M-V in C-PCM against ωB97M-V": {"on_each_member's_sign": {"agree": 3, "disagree": 0}, "on_each_pair's_order": {"agree": 3, "disagree": 0}, "mean_difference": 12.7, "mean_absolute_difference_as_percent_of_the_mean_size": 8.1, "mean_absolute_difference_in_changes_between_members_as_percent_of_their_mean_size": 20.5}}}, {"quantity": "the path's highest free energy above the separate reactants at 25 °C, in kJ/mol", "methods_and_checks": ["Each cluster is a free molecule, whose name gives the bond that breaks after a dash, or as atoms 1 and 2 of its SMILES, and one step's rate isn't a film's etch rate. The functionals' values are def2-TZVPD single points by PySCF 2.15.1, in SMD water unless another continuum is named, on B3LYP-D4's structures, which a learned potential proposed, and with B3LYP-D4's vibrations. Any CCSD(T) is Psi4 1.11's DLPNO, with MP2's correction to the basis limit and ωB97M-V's solvation. The separate reactants are the cluster alone, and the etchant with its waters, each at 1 mol/L but for water, which is pure. Every method's barrier is along the path whose top is the lowest found by ωB97M-V, though it may start from a minimum beside that path, and every method's highest free energy is on that same path, which needn't be the lowest by the other methods. These calculations missed their check against measurements. ωB97M-V's barriers are 13 kJ/mol (17%) off on average for molecules in water, and order 49 of 53 clearly different pairs rightly, but its differences are about as far off as the measured ones are large. Against films' etch rates it's 27 kJ/mol (30%) off for Si, Ge and their compounds, and 44 (54%) too low for metals' oxides. It orders only 24 of 35 clear pairs of films rightly, and wrongly makes nitride faster than silica in dilute HF, and Ge slower than Si in H₂O₂.", "Water's own path also runs in such a bath, so a barrier above water's doesn't mean that this etchant slows the step."], "members": [{"member": "GeH₂(GeH₃)–GeH₃", "ωB97M-V": 178.0, "PBE0-D3(BJ)": 179.2, "r²SCAN-D4": 177.0, "LC-ωPBE-D3(BJ)": 190.3, "ωB97M-V in C-PCM": 190.7}, {"member": "GeH(GeH₃)(OH)–GeH₃", "ωB97M-V": 149.3, "PBE0-D3(BJ)": 145.8, "r²SCAN-D4": 142.5, "LC-ωPBE-D3(BJ)": 160.7, "ωB97M-V in C-PCM": 165.6}, {"member": "Ge(GeH₃)(OH)₂–GeH₃", "ωB97M-V": 142.9, "PBE0-D3(BJ)": 131.7, "r²SCAN-D4": 124.6, "LC-ωPBE-D3(BJ)": 151.1, "ωB97M-V in C-PCM": 152.0}], "agreement": {"margin": 4.0, "all methods": {"on_each_member's_sign": {"agree": 3, "disagree": 0}, "on_each_pair's_order": {"agree": 3, "disagree": 0}}, "PBE0-D3(BJ) against ωB97M-V": {"on_each_member's_sign": {"agree": 3, "disagree": 0}, "on_each_pair's_order": {"agree": 3, "disagree": 0}, "mean_difference": -4.5, "mean_absolute_difference_as_percent_of_the_mean_size": 3.4, "mean_absolute_difference_in_changes_between_members_as_percent_of_their_mean_size": 35.3}, "r²SCAN-D4 against ωB97M-V": {"on_each_member's_sign": {"agree": 3, "disagree": 0}, "on_each_pair's_order": {"agree": 3, "disagree": 0}, "mean_difference": -8.7, "mean_absolute_difference_as_percent_of_the_mean_size": 5.6, "mean_absolute_difference_in_changes_between_members_as_percent_of_their_mean_size": 49.3}, "LC-ωPBE-D3(BJ) against ωB97M-V": {"on_each_member's_sign": {"agree": 3, "disagree": 0}, "on_each_pair's_order": {"agree": 3, "disagree": 0}, "mean_difference": 10.6, "mean_absolute_difference_as_percent_of_the_mean_size": 6.8, "mean_absolute_difference_in_changes_between_members_as_percent_of_their_mean_size": 11.7}, "ωB97M-V in C-PCM against ωB97M-V": {"on_each_member's_sign": {"agree": 3, "disagree": 0}, "on_each_pair's_order": {"agree": 3, "disagree": 0}, "mean_difference": 12.7, "mean_absolute_difference_as_percent_of_the_mean_size": 8.1, "mean_absolute_difference_in_changes_between_members_as_percent_of_their_mean_size": 20.5}}}]}